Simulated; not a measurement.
{"material": "amorphous Si₄₉La₄₂Ti₉ oxynitride with 36% N", "family": "silicate, aluminate and oxynitride glasses", "design": {"Al": 0, "Mg": 0, "Sr": 0, "La": 42, "Y": 0, "Sc": 0, "Ta": 0, "Ti": 9, "nitrogen": 36}, "nominal_atomic_percent": {"Si": 19.47, "La": 16.69, "Ti": 3.58, "O": 38.57, "N": 21.7}, "method": "One small cell of this glass, which a learned potential quenched from the melt. r²SCAN in the DFT code relaxed the atoms without spin, in a cell whose volume the potential had set, and HSE06 was run on the result. A gap lies between a cell's highest filled and lowest empty levels at Γ, so tail and defect states count. The formation energy is from the elements' crystals and O₂ and N₂ molecules, with no correction. The quench is many orders of magnitude faster than any real melt's, and the glass has no hydrogen or pores, so a deposited film may be denser or lighter. This composition may crystallise, unmix or lose nitrogen when it is really melted.", "check_against_measurements": "None of these values has been checked against measurements.", "atoms_in_the_cell": {"La": 13, "N": 17, "O": 30, "Si": 15, "Ti": 3}, "shows_crystalline_order": false, "formation_energy_ev_per_atom": -2.571, "r2scan_gap_ev": 2.093, "hse06_gap_ev": 3.205, "relaxation": {"converged": true, "steps": 7, "energy_change_ev": -0.181, "largest_force_left_ev_per_angstrom": 0.052}, "structure_from_the_learned_potential": {"cubic_cell_side_angstrom": 10.344, "positions_angstrom": {"La": [[8.732, 2.744, 8.15], [5.911, 4.538, 5.85], [9.899, 4.432, 1.995], [9.58, 5.428, 5.513], [2.752, 10.156, 9.525], [9.849, 9.232, 7.304], [7.652, 7.893, 3.522], [0.096, 1.596, 4.047], [2.343, 3.695, 9.259], [7.271, 1.665, 1.461], [1.531, 7.728, 3.922], [5.158, 5.226, 2.454], [4.787, 6.759, 8.701]], "N": [[3.728, 0.97, 5.956], [2.303, 7.334, 8.845], [3.057, 5.92, 6.494], [6.677, 3.256, 9.682], [5.902, 1.122, 8.046], [1.794, 3.133, 5.868], [5.576, 7.126, 6.4], [3.239, 8.595, 5.564], [6.383, 9.838, 5.816], [7.146, 8.709, 8.254], [6.241, 9.642, 0.183], [0.592, 5.335, 7.923], [9.632, 7.53, 9.532], [9.757, 1.928, 1.649], [8.978, 4.662, 9.783], [3.964, 3.803, 4.65], [6.74, 6.334, 10.231]], "O": [[8.718, 8.589, 1.32], [3.978, 6.572, 4.055], [6.341, 1.9, 5.489], [9.681, 6.779, 3.517], [9.466, 3.623, 4.049], [8.837, 0.894, 6.156], [0.724, 7.458, 6.391], [2.654, 1.655, 3.591], [1.496, 5.4, 4.325], [4.02, 0.144, 1.562], [0.382, 9.948, 0.137], [5.177, 2.758, 2.183], [3.837, 8.201, 0.517], [4.649, 3.745, 7.976], [0.95, 5.52, 0.212], [5.648, 8.351, 2.461], [4.054, 1.967, 9.786], [7.973, 4.279, 6.723], [1.136, 10.028, 5.046], [1.757, 10.067, 7.484], [4.558, 9.231, 8.403], [0.737, 1.909, 9.422], [8.647, 0.95, 9.736], [8.229, 7.911, 5.926], [7.493, 4.289, 1.607], [2.369, 3.088, 1.244], [1.123, 7.893, 1.395], [6.768, 5.735, 3.998], [3.664, 5.521, 0.257], [7.973, 0.506, 3.691]], "Si": [[2.51, 9.992, 6.011], [10.125, 5.808, 9.352], [10.081, 1.195, 0.178], [7.377, 4.688, 10.342], [10.164, 8.441, 0.567], [5.989, 9.891, 8.845], [4.057, 7.176, 5.571], [2.552, 4.624, 5.322], [4.97, 9.162, 1.267], [6.775, 8.326, 6.584], [3.107, 2.348, 5.052], [1.685, 6.569, 7.413], [5.334, 2.582, 8.914], [7.5, 0.697, 5.218], [5.371, 0.815, 6.389]], "Ti": [[3.575, 1.998, 1.956], [2.404, 6.851, 0.261], [7.641, 7.954, 10.059]]}}, "structure_relaxed_by_dft": {"cubic_cell_side_angstrom": 10.344, "positions_angstrom": {"La": [[8.744, 2.758, 8.16], [5.907, 4.517, 5.897], [9.969, 4.446, 2.0], [9.559, 5.425, 5.49], [2.746, 10.194, 9.543], [9.862, 9.227, 7.287], [7.63, 7.851, 3.506], [0.084, 1.626, 4.099], [2.38, 3.709, 9.281], [7.32, 1.665, 1.476], [1.565, 7.732, 3.916], [5.121, 5.157, 2.506], [4.812, 6.813, 8.721]], "N": [[3.71, 0.986, 5.964], [2.293, 7.333, 8.798], [3.024, 5.888, 6.458], [6.685, 3.266, 9.702], [5.917, 1.146, 8.045], [1.742, 3.118, 5.754], [5.578, 7.102, 6.393], [3.238, 8.582, 5.592], [6.354, 9.831, 5.835], [7.098, 8.695, 8.259], [6.226, 9.676, 0.185], [0.571, 5.315, 7.899], [9.604, 7.507, 9.562], [9.789, 1.911, 1.678], [9.012, 4.644, 9.808], [3.959, 3.806, 4.633], [6.816, 6.349, 10.226]], "O": [[8.72, 8.616, 1.33], [3.959, 6.607, 4.043], [6.328, 1.889, 5.493], [9.675, 6.791, 3.521], [9.455, 3.637, 4.032], [8.811, 0.879, 6.17], [0.71, 7.45, 6.382], [2.66, 1.638, 3.572], [1.492, 5.386, 4.252], [3.98, 0.123, 1.557], [0.391, 9.94, 0.139], [5.172, 2.729, 2.201], [3.841, 8.21, 0.496], [4.639, 3.734, 7.999], [0.993, 5.547, 0.157], [5.646, 8.344, 2.435], [4.084, 1.961, 9.822], [7.974, 4.274, 6.735], [1.16, 10.033, 5.064], [1.747, 10.082, 7.498], [4.538, 9.291, 8.387], [0.769, 1.908, 9.458], [8.669, 0.959, 9.763], [8.223, 7.926, 5.939], [7.507, 4.3, 1.629], [2.413, 3.133, 1.251], [1.114, 7.884, 1.396], [6.756, 5.701, 4.007], [3.678, 5.553, 0.199], [7.952, 0.493, 3.707]], "Si": [[2.52, 9.984, 6.036], [10.127, 5.804, 9.334], [10.099, 1.19, 0.196], [7.417, 4.677, 0.025], [10.159, 8.438, 0.58], [5.984, 9.918, 8.851], [4.054, 7.166, 5.575], [2.525, 4.606, 5.264], [4.961, 9.168, 1.261], [6.756, 8.32, 6.584], [3.099, 2.346, 5.02], [1.672, 6.531, 7.378], [5.345, 2.586, 8.931], [7.478, 0.679, 5.229], [5.353, 0.816, 6.396]], "Ti": [[3.58, 1.983, 1.948], [2.403, 6.869, 0.211], [7.624, 7.981, 10.069]]}}, "run_times": ["a learned potential's quench at 7 K/ps in LAMMPS, 4 melts to a run, 4 runs (398 to 400 atoms): 3,505 to 3,554 s each on 4 vCPUs (AMD EPYC).", "a learned potential's quench of 6 small cells in LAMMPS (78 atoms): 197 s on 4 vCPUs (AMD EPYC).", "r²SCAN relaxation, 6 runs (78 atoms): 33 to 71 s each on 16 vCPUs (AMD EPYC, Intel Xeon).", "r²SCAN single point, 6 runs (78 atoms): 9 to 15 s each on 16 vCPUs (AMD EPYC, Intel Xeon).", "HSE06 single point, 6 runs (78 atoms): 15 to 36 s each on 16 vCPUs (AMD EPYC, Intel Xeon)."]}